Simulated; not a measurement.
{"formula": "Fr4I3Cl", "space_group": "Cmmm", "property": "effective masses", "method": {"name": "r²SCAN+rVV10 without spin–orbit coupling or phonons, as the bare bands' conductivity masses, averaged over each edge's carriers at 300 K", "program": "The DFT code and BoltzTraP2 26.3.1"}, "notes": ["A carrier's mass is the harmonic mean over directions.", "The distance to the next band is the least at one k-point, among the states within 0.1 eV of the edge.", "Spin–orbit coupling on its heavy atoms can change the masses markedly.", "Values are capped at 50 mₑ. A heavier mass is only rough, and the interpolation's noise can make it far too light.", "The remaining notes are on the crystal's structure and ground state.", "Nearly all the compounds of Fr from which the hull is built are copies of like elements' compounds, so a missing competing phase is likelier than usual.", "The gap of a halide in r²SCAN+rVV10 is typically 25 to 35% too narrow, by our tests.", "With spin–orbit coupling a gap in r²SCAN+rVV10 is usually too narrow, so it needn't be nearer the real one than the gap without."], "caution": "Some of these results are doubtful; see the notes after them.", "values": {"electron_mass_mₑ": 0.33, "electron_masses_by_direction_mₑ": {"along a": 0.33, "along b": 0.33, "along c": 0.34}, "electron_density_of_states_mass_mₑ": 0.33, "effective_density_of_conduction_states_at_300_K_per_cm3": 4.7e+18, "conduction_bottom_at": "Γ", "distance_to_the_next_conduction_band_eV": 0.63, "hole_mass_mₑ": 6.4, "hole_masses_by_direction_mₑ": {"along c": 2.4, "along a": 40, "along b": "over 50"}, "hole_density_of_states_mass_mₑ": 7.4, "effective_density_of_valence_states_at_300_K_per_cm3": 5e+20, "valence_top_at": "Γ", "distance_to_the_next_valence_band_eV": 0.01}, "structure": {"cell": {"a": 10.821, "b": 15.281, "c": 5.397}, "sites": [["Fr", "4g", 0.2301, 0, 0], ["Fr", "4j", 0, 0.2385, 0.5], ["I", "2c", 0.5, 0, 0.5], ["I", "4e", 0.25, 0.25, 0], ["Cl", "2d", 0, 0, 0.5]], "relaxed_in": "r²SCAN+rVV10", "starting_structure": "a guess, made by putting other elements into another crystal's structure, with its cell estimated from like compounds, by learned potentials and a fit to DFT's volumes"}, "ground_state": {"method": "r²SCAN+rVV10", "program": "dft", "energy_above_hull_meV_per_atom": 70, "magnetic_order": "none"}, "notes_on_the_results": {"notes": ["Holes, whose edge lies at Γ: 2.36 mₑ along c, 39.7 along a and 59 along b, with a harmonic mean of 6.44. Their density-of-states mass, with all bands and valleys, is 7.37 mₑ. At the edge's own wavevector, the next band lies 0.08 eV lower. Among the states within 0.1 eV of the edge, that vertical distance falls to about 0.01 eV."], "on_the_method": {"known_error": "We have no test on bands as narrow as its holes', whose masses depend strongly on the functional, and whose real carriers often hop as small polarons, while in our tests the electrons' masses of 12 semiconductors were 8% off HSE06's."}}, "run_times": {"this_property": ["r²SCAN+rVV10 single point with band energies (8 atoms, 24 k-points, bands at 27 k-points): 75 s on 4 vCPUs (Intel Xeon).", "r²SCAN+rVV10 single point with band energies, 5 runs (8 atoms, 24 k-points): from 10 s (bands at 67 k-points) to 62 s (bands at 320 k-points) on 16 vCPUs, summing to 3.0 min.", "BoltzTraP2, band interpolation and Boltzmann transport (8 atoms, 8 bands, 484 irreducible k-points): 15 s on 4 vCPUs (AMD EPYC).", "Together these used 54 vCPU-minutes."]}}